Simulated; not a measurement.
{"formula": "Y2MgHfO6", "space_group": "P2_1/c", "property": "effective masses", "method": {"name": "r²SCAN without spin–orbit coupling or phonons, as the bare bands' conductivity masses, averaged over each edge's carriers at 300 K", "program": "The DFT code and BoltzTraP2 26.3.1", "known_error": "In our tests against HSE06 with spin–orbit coupling, r²SCAN's mean masses were 8% off for the electrons of 12 semiconductors and 13% off for the holes of nine, which were mostly too light."}, "notes": ["A carrier's mass is the harmonic mean over directions.", "The distance to the next band is the least at one k-point, among the states within 0.1 eV of the edge.", "Coordinates of k are in the reciprocal axes of the conventional cell.", "The remaining notes are on the crystal's structure and ground state.", "The gap in r²SCAN is typically 20 to 30% too narrow, by our tests."], "values": {"electron_mass_mₑ": 1.3, "electron_masses_by_direction_mₑ": {"at 12° from the normal to the bc plane": 0.96, "along b": 1.2, "at 12° from c": 2.0}, "electron_density_of_states_mass_mₑ": 1.2, "effective_density_of_conduction_states_at_300_K_per_cm3": 3.5e+19, "conduction_bottom_at": "zone-boundary point k = (0.5, 0, 0)", "distance_to_the_next_conduction_band_eV": 0.27, "hole_mass_mₑ": 2.2, "hole_masses_by_direction_mₑ": {"at 2° from the normal to the ab plane": 0.99, "along b": 5.1, "at 2° from a": 7.3}, "hole_density_of_states_mass_mₑ": 3.0, "effective_density_of_valence_states_at_300_K_per_cm3": 1.3e+20, "valence_top_at": "Γ", "distance_to_the_next_valence_band_eV": 0.05}, "structure": {"cell": {"a": 5.397, "b": 5.677, "c": 9.487, "beta": 123.67}, "sites": [["Y", "4e", 0.225, 0.0629, 0.7466], ["Mg", "2a", 0, 0, 0], ["Hf", "2d", 0.5, 0, 0.5], ["O", "4e", 0.1295, 0.1941, 0.4373], ["O", "4e", 0.2372, 0.6985, 0.4295], ["O", "4e", 0.3808, 0.0547, 0.2526]], "relaxed_in": "r²SCAN", "starting_structure": "a guess, made by putting other elements into a known structure and scaling its cell"}, "ground_state": {"method": "r²SCAN", "program": "dft", "energy_above_hull_meV_per_atom": 37, "magnetic_order": "none"}, "run_times": {"this_property": ["r²SCAN single point with band energies, 5 runs (20 atoms, 36 k-points): from 16 s (bands at 74 k-points) to 21 s (bands at 320 k-points) on 16 vCPUs (AMD EPYC), summing to 91 s.", "BoltzTraP2, band interpolation and Boltzmann transport (20 atoms, 9 bands, 571 irreducible k-points): 8 s on 4 vCPUs (AMD EPYC).", "Together these used 25 vCPU-minutes."]}}